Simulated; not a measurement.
{"formula": "ScMn6As4", "space_group": "P-6m2", "property": "magnetic ground state among collinear orders", "method": {"name": "r²SCAN", "program": "dft", "known_error": "On metals of V to Ni other than oxides and halides in our tests, it told rightly whether a magnet has a net moment or is an antiferromagnet in 82 of 96, made strong magnets' net moments 14% too large on average, and gave moments to 13 of 22 that have no magnetic order. Its competing phases and elements may have used any of our builds. Put on one zero, their energies agreed within 0.13 meV per atom in nine of ten, but about one magnetic run in fifty ended in another state."}, "notes": ["The moments are spins alone, and a site's is that within a sphere whose radius is about 0.4 of its atom's shortest bond.", "A label such as Mn1 counts that element's sites, in the structure's order.", "The polarisation is averaged over about 0.1 eV.", "Moments that are too large can reverse the polarisation's sign, as they do in iron.", "In our tests r²SCAN made most magnetic metals' net moments too large, a few by over half. A weak moment can be several times too large, and even a large one may not be real.", "r²SCAN's large moments on Mn made several metals' volumes over 5% too large in our tests."], "caution": "Some of these results are doubtful; see the notes after them.", "values": {"magnetic_order": "ferrimagnetic", "kind_of_order_is_decided_in_this_method": true, "net_moment_μB_per_formula_unit": 0.81, "magnetisation_T": 0.053, "site_moments_μB": {"Sc": 0.07, "Mn1": [3.89, -3.77], "Mn2": [3.43, -3.38]}, "spin_polarisation_at_fermi_level_percent": 16, "list_of_orders": [{"order": "the ground state's order (spins opposed in 2/3 of the Mn2–Mn2 pairs at 2.75 Å, 2/3 of the Mn1–Mn1 pairs at 2.83 Å, 1/3 of the Mn1–Mn2 pairs at 2.90 Å and all at 4.54 Å)", "energy_meV_per_magnetic_atom": -106}, {"order": "spins opposed in 2/3 of the Mn2–Mn2 pairs at 2.75 Å, 2/3 of the Mn1–Mn1 pairs at 2.83 Å, 1/3 of the Mn1–Mn2 pairs at 2.90 Å and 2/3 at 4.54 Å", "energy_meV_per_magnetic_atom": -87}, {"order": "spins opposed in 2/3 of the Mn2–Mn2 pairs at 2.75 Å, none of the Mn1–Mn1 pairs at 2.83 Å, 2/3 of the Mn1–Mn2 pairs at 2.90 Å and 2/3 at 4.54 Å", "energy_meV_per_magnetic_atom": -59}, {"order": "parallel spins", "energy_meV_per_magnetic_atom": 0}]}, "structure": {"cell": {"a": 7.456, "c": 3.704}, "sites": [["Sc", "1a", 0, 0, 0], ["Mn", "3j", 0.5372, 0.4628, 0], ["Mn", "3k", 0.2021, 0.7979, 0.5], ["As", "1c", "1/3", "2/3", 0], ["As", "3k", 0.8273, 0.1727, 0.5]], "relaxed_in": "r²SCAN", "starting_structure": "a guess, made by putting other elements into a known structure and scaling its cell"}, "ground_state": {"method": "r²SCAN", "program": "dft", "energy_above_hull_meV_per_atom": 59}, "notes_on_the_results": {"notes": ["By their coarse meshes of k-points, the list's energies can be several meV off.", "Spins are opposed in 2/3 of the Mn1–Mn1 pairs at 2.90 Å and in 2/3 of the Mn2–Mn2 pairs at 2.93 Å.", "This is the lowest state found from 20 collinear starts. The list's distances and energies, per Mn, are from rougher runs with fewer k-points, on the structure relaxed from parallel spins. With the two compared states relaxed and with the full k-points, this state lies 142 meV per Mn below parallel spins. The list leaves out further states, from −59 up.", "By our own fit to the orders' energies, the couplings compete. So a non-collinear order, which this search leaves out, is likely to be lower.", "In its magnetic order, a distortion strains the crystal by up to 0.2% and shifts atoms by up to 0.09 Å, which is averaged out in the structure that is given."]}}